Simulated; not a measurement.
{"series": "Wet etching by HF with H₃PO₄, with 3 further water molecules: Si–N(SiH₃)₂, with NH₂ or OH on the centre", "what_changes": "the number of OH groups on the centre", "about": "These values are gathered from the members' own records, and the series may have further members that aren't given here. A pair of members is compared in the methods that have both. The methods disagree on it if two put it in opposite orders, each by more than any stated margin, and it's otherwise too close to tell if one is within that margin. Signs are counted likewise. A percentage is null where the mean size is within the margin. Agreement between methods doesn't show that they're right.", "quantities": [{"quantity": "the free-energy barrier at 25 °C, in kJ/mol, as the largest rise from the separate reactants, their complex or an intermediate", "methods_and_checks": ["Each cluster is a free molecule, whose name gives the bond that breaks after a dash, or as atoms 1 and 2 of its SMILES, and one step's rate isn't a film's etch rate. The functionals' values are def2-TZVPD single points by PySCF 2.15.1, in SMD water unless another continuum is named, on B3LYP-D4's structures, which a learned potential proposed, and with B3LYP-D4's vibrations. Any CCSD(T) is Psi4 1.11's DLPNO, with MP2's correction to the basis limit and ωB97M-V's solvation. The separate reactants are the cluster alone, and the etchant with its waters, each at 1 mol/L but for water, which is pure. Every method's barrier is along the path whose top is the lowest found by ωB97M-V, though it may start from a minimum beside that path, and every method's highest free energy is on that same path, which needn't be the lowest by the other methods. These calculations missed their check against measurements. ωB97M-V's barriers are 13 kJ/mol (17%) off on average for molecules in water, and order 49 of 53 clearly different pairs rightly, but its differences are about as far off as the measured ones are large. Against films' etch rates it's 27 kJ/mol (30%) off for Si, Ge and their compounds, and 44 (54%) too low for metals' oxides. It orders only 24 of 35 clear pairs of films rightly, and wrongly makes nitride faster than silica in dilute HF, and Ge slower than Si in H₂O₂.", "The etchant's parts start together, and the cost of bringing them together from a dilute bath is left out."]}, {"quantity": "the path's highest free energy above the separate reactants at 25 °C, in kJ/mol", "methods_and_checks": ["Each cluster is a free molecule, whose name gives the bond that breaks after a dash, or as atoms 1 and 2 of its SMILES, and one step's rate isn't a film's etch rate. The functionals' values are def2-TZVPD single points by PySCF 2.15.1, in SMD water unless another continuum is named, on B3LYP-D4's structures, which a learned potential proposed, and with B3LYP-D4's vibrations. Any CCSD(T) is Psi4 1.11's DLPNO, with MP2's correction to the basis limit and ωB97M-V's solvation. The separate reactants are the cluster alone, and the etchant with its waters, each at 1 mol/L but for water, which is pure. Every method's barrier is along the path whose top is the lowest found by ωB97M-V, though it may start from a minimum beside that path, and every method's highest free energy is on that same path, which needn't be the lowest by the other methods. These calculations missed their check against measurements. ωB97M-V's barriers are 13 kJ/mol (17%) off on average for molecules in water, and order 49 of 53 clearly different pairs rightly, but its differences are about as far off as the measured ones are large. Against films' etch rates it's 27 kJ/mol (30%) off for Si, Ge and their compounds, and 44 (54%) too low for metals' oxides. It orders only 24 of 35 clear pairs of films rightly, and wrongly makes nitride faster than silica in dilute HF, and Ge slower than Si in H₂O₂.", "The etchant's parts start together, and the cost of bringing them together from a dilute bath is left out."], "members": [{"member": "Si(NH₂)₃–N(SiH₃)₂", "ωB97M-V": 3.9, "PBE0-D3(BJ)": 3.3, "r²SCAN-D4": -1.9, "LC-ωPBE-D3(BJ)": 1.1, "ωB97M-V in C-PCM": 14.5}, {"member": "Si(NH₂)₂(OH)–N(SiH₃)₂", "ωB97M-V": 4.1, "PBE0-D3(BJ)": -3.0, "r²SCAN-D4": -6.7, "LC-ωPBE-D3(BJ)": -4.0, "ωB97M-V in C-PCM": 15.9}, {"member": "Si(NH₂)(OH)₂–N(SiH₃)₂", "ωB97M-V": 0.3, "PBE0-D3(BJ)": -0.7, "r²SCAN-D4": -8.1, "LC-ωPBE-D3(BJ)": -2.4, "ωB97M-V in C-PCM": 8.3}, {"member": "Si(OH)₃–N(SiH₃)₂", "ωB97M-V": 58.1, "PBE0-D3(BJ)": 57.2, "r²SCAN-D4": 51.1, "LC-ωPBE-D3(BJ)": 59.3, "ωB97M-V in C-PCM": 62.8}], "agreement": {"margin": 4.0, "all methods": {"on_each_member's_sign": {"agree": 1, "disagree": 2, "too_close_to_tell": 1}, "on_each_pair's_order": {"agree": 3, "disagree": 0, "too_close_to_tell": 3}}, "PBE0-D3(BJ) against ωB97M-V": {"on_each_member's_sign": {"agree": 1, "disagree": 0, "too_close_to_tell": 3}, "on_each_pair's_order": {"agree": 3, "disagree": 0, "too_close_to_tell": 3}, "mean_difference": -2.4, "mean_absolute_difference_as_percent_of_the_mean_size": 14.5, "mean_absolute_difference_in_changes_between_members_as_percent_of_their_mean_size": 11.3}, "r²SCAN-D4 against ωB97M-V": {"on_each_member's_sign": {"agree": 1, "disagree": 1, "too_close_to_tell": 2}, "on_each_pair's_order": {"agree": 3, "disagree": 0, "too_close_to_tell": 3}, "mean_difference": -8.0, "mean_absolute_difference_as_percent_of_the_mean_size": 48.2, "mean_absolute_difference_in_changes_between_members_as_percent_of_their_mean_size": 9.4}, "LC-ωPBE-D3(BJ) against ωB97M-V": {"on_each_member's_sign": {"agree": 1, "disagree": 0, "too_close_to_tell": 3}, "on_each_pair's_order": {"agree": 3, "disagree": 0, "too_close_to_tell": 3}, "mean_difference": -3.1, "mean_absolute_difference_as_percent_of_the_mean_size": 22.3, "mean_absolute_difference_in_changes_between_members_as_percent_of_their_mean_size": 16.1}, "ωB97M-V in C-PCM against ωB97M-V": {"on_each_member's_sign": {"agree": 2, "disagree": 0, "too_close_to_tell": 2}, "on_each_pair's_order": {"agree": 3, "disagree": 0, "too_close_to_tell": 3}, "mean_difference": 8.77, "mean_absolute_difference_as_percent_of_the_mean_size": 52.9, "mean_absolute_difference_in_changes_between_members_as_percent_of_their_mean_size": 13.8}}}]}